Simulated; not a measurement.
{"formula": "Tl3IBr2", "space_group": "P-3m1", "property": "Bader charges", "method": {"name": "r²SCAN+rVV10, with Bader's analysis of the density", "program": "our DFT code", "known_error": "In our tests on over 100 crystals, our DFT code's and VASP's mean charges of an element differed by 0.01 e in the median, and by about 0.3 e at most, in perchlorates, where our DFT code's match a calculation with all the electrons."}, "notes": ["A Bader charge is not an oxidation state: in a salt it's usually smaller, and in an alloy it also counts how the atoms share the space.", "Our own script averages the atoms' charges, and gives any maximum of the density on a bond between two like atoms of a non-metal or metalloid to those atoms.", "The values leave out spin–orbit coupling.", "The remaining notes are on the crystal's structure and ground state.", "Without spin–orbit coupling, the gap in r²SCAN+rVV10 of a halide of Tl or Pb is typically about 10% too narrow.", "With spin–orbit coupling a gap in r²SCAN+rVV10 is usually too narrow, so it needn't be nearer the real one than the gap without."], "structure": {"cell": {"a": 4.773, "c": 11.507}, "sites": [["Tl", "1a", 0, 0, 0], ["Tl", "2d", "1/3", "2/3", 0.3169], ["I", "1b", 0, 0, 0.5], ["Br", "2d", "1/3", "2/3", 0.8411]], "relaxed_in": "r²SCAN+rVV10", "starting_structure": "a guess, made by putting other elements into another crystal's structure, and relaxing or resizing it with learned potentials"}, "values": {"mean_charges_e": {"Tl": 0.64, "I": -0.59, "Br": -0.67}, "mean_basin_volumes_Å3": {"Tl": 33.1, "I": 49.6, "Br": 39.0}}, "ground_state": {"method": "r²SCAN+rVV10", "program": "our DFT code", "energy_above_hull_meV_per_atom": 30, "magnetic_order": "none"}, "run_times": {"this_property": ["Our DFT code, r²SCAN+rVV10 single point with Bader charges (6 atoms, 243 k-points): 27 s on 4 vCPUs (Intel Xeon)."]}}